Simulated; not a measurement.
{"series": "Adsorption of Sn(NMe2)4 on wurtzite ZnO(10-10)", "what_changes": "how the surface is ended", "about": "These values are gathered from the members' own records, and the series may have further members that aren't given here. A pair of members is compared in the methods that have both. The methods disagree on it if two put it in opposite orders, each by more than any stated margin, and it's otherwise too close to tell if one is within that margin. Signs are counted likewise. A percentage is null where the mean size is within the margin. Agreement between methods doesn't show that they're right.", "quantities": [{"quantity": "adsorption energy, in eV", "methods_and_checks": ["Plane-wave PAW DFT, with one adsorbate in a periodic slab's cell. A learned potential proposed the poses, r²SCAN+rVV10 relaxed the best, and the other functionals took its lowest structure, which they relaxed again on metals and left as it was elsewhere, so another form may be lower in them. Each value is for the lowest structure found in which the adsorbate stays whole, counted from the clean slab and the free adsorbate, and is negative for binding. A member that reacted in every start, or in effect in its lowest structure, is missing. Reactions weren't searched for and no barrier was calculated, so a member with no remark on a lower product may be only metastable too. Members can also differ in their cell, as each one's coverage shows, and unlike surfaces in their slab's thickness and in how fully they're ended."], "members": [{"member": "bare wurtzite ZnO(10-10)", "note": "0.7 per nm²; Sn bonded to the surface's O at 2.09 Å; its class is unchecked against measurements", "r²SCAN+rVV10": -3.6, "rev-vdW-DF2": -3.04, "RPBE-D3": -3.5, "HSE06-D3": -3.51, "ωB97M-V": -3.59}, {"member": "fluorinated wurtzite ZnO(10-10), with 11.9 F per nm²", "note": "0.7 per nm²; N bonded to the surface's Zn at 1.96 Å, with 1 Zn–O bond of the slab opened; counted from a metastable form of the clean slab; its class is unchecked against measurements", "r²SCAN+rVV10": -2.72, "rev-vdW-DF2": -2.31, "RPBE-D3": -2.26, "HSE06-D3": -2.41, "ωB97M-V": -2.6}, {"member": "hydroxylated wurtzite ZnO(10-10), with 3.0 terminal OH, 3.0 bridging OH and 3.0 H₂O per nm²", "note": "0.7 per nm²; Sn bonded to the surface's O at 2.18 Å, hydrogen-bonded; the search also met a lower product of a reaction, at -1.64 eV in r²SCAN+rVV10; its class is unchecked against measurements", "r²SCAN+rVV10": -1.44, "rev-vdW-DF2": -1.03, "RPBE-D3": -1.16, "HSE06-D3": -1.23, "ωB97M-V": -1.24}], "agreement": {"margin": 0.05, "all methods": {"on_each_member's_sign": {"agree": 3, "disagree": 0}, "on_each_pair's_order": {"agree": 3, "disagree": 0}}, "rev-vdW-DF2 against r²SCAN+rVV10": {"on_each_member's_sign": {"agree": 3, "disagree": 0}, "on_each_pair's_order": {"agree": 3, "disagree": 0}, "mean_difference": 0.46, "mean_absolute_difference_as_percent_of_the_mean_size": 17.8, "mean_absolute_difference_in_changes_between_members_as_percent_of_their_mean_size": 6.9}, "RPBE-D3 against r²SCAN+rVV10": {"on_each_member's_sign": {"agree": 3, "disagree": 0}, "on_each_pair's_order": {"agree": 3, "disagree": 0}, "mean_difference": 0.28, "mean_absolute_difference_as_percent_of_the_mean_size": 10.8, "mean_absolute_difference_in_changes_between_members_as_percent_of_their_mean_size": 16.7}, "HSE06-D3 against r²SCAN+rVV10": {"on_each_member's_sign": {"agree": 3, "disagree": 0}, "on_each_pair's_order": {"agree": 3, "disagree": 0}, "mean_difference": 0.203, "mean_absolute_difference_as_percent_of_the_mean_size": 7.9, "mean_absolute_difference_in_changes_between_members_as_percent_of_their_mean_size": 10.2}, "ωB97M-V against r²SCAN+rVV10": {"on_each_member's_sign": {"agree": 3, "disagree": 0}, "on_each_pair's_order": {"agree": 3, "disagree": 0}, "mean_difference": 0.11, "mean_absolute_difference_as_percent_of_the_mean_size": 4.3, "mean_absolute_difference_in_changes_between_members_as_percent_of_their_mean_size": 8.8}}}]}